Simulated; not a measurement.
{"formula": "Mn2P", "space_group": "P4/nmm", "property": "magnetic ground state among collinear orders", "method": {"name": "r²SCAN", "program": "dft", "known_error": "On metals of V to Ni other than oxides and halides in our tests, it told rightly whether a magnet has a net moment or is an antiferromagnet in 82 of 96, made strong magnets' net moments 14% too large on average, and gave moments to 13 of 22 that have no magnetic order. Its competing phases and elements may have used any of our builds. Put on one zero, their energies agreed within 0.13 meV per atom in nine of ten, but about one magnetic run in fifty ended in another state."}, "notes": ["The moments are spins alone, and a site's is that within a sphere whose radius is about 0.4 of its atom's shortest bond.", "A label such as Mn1 counts that element's sites, in the structure's order.", "Plain r²SCAN's moments in the antiferromagnetic metals that we tested were about right where the measured ones are large, but 1 to 2 μB too high where those are about 2 μB or less. Plain r²SCAN also gives moments, small or large, to many metals that have no magnetic order.", "r²SCAN's large moments on Mn made several metals' volumes over 5% too large in our tests."], "caution": "Some of these results are doubtful; see the notes after them.", "values": {"magnetic_order": "antiferromagnetic", "kind_of_order_is_decided_in_this_method": true, "net_moment_μB_per_formula_unit": 0.0, "site_moments_μB": {"Mn1": [2.05, -2.05], "Mn2": [3.45, -3.45], "P": [0.08, -0.08]}, "list_of_orders": [{"order": "the ground state's order (spins opposed in none of the Mn1–Mn1 pairs at 2.46 Å, all of the Mn1–Mn2 pairs at 2.81 Å and all of the Mn2–Mn2 pairs at 2.99 Å)", "energy_meV_per_magnetic_atom": -59}, {"order": "spins opposed in none of the Mn1–Mn1 pairs at 2.46 Å, half of the Mn1–Mn2 pairs at 2.81 Å and all of the Mn2–Mn2 pairs at 2.99 Å", "energy_meV_per_magnetic_atom": -52}, {"order": "spins opposed in none of the Mn1–Mn1 pairs at 2.46 Å, none of the Mn1–Mn2 pairs at 2.81 Å and all of the Mn2–Mn2 pairs at 2.99 Å", "energy_meV_per_magnetic_atom": -24}, {"order": "parallel spins", "energy_meV_per_magnetic_atom": 0}, {"order": "spins opposed in all of the Mn1–Mn1 pairs at 2.46 Å, half of the Mn1–Mn2 pairs at 2.81 Å and all of the Mn2–Mn2 pairs at 2.99 Å", "energy_meV_per_magnetic_atom": 87}]}, "structure": {"origin_choice": 2, "cell": {"a": 3.575, "c": 5.98}, "sites": [["Mn", "2a", 0.75, 0.25, 0], ["Mn", "2c", 0.25, 0.25, 0.3511], ["P", "2c", 0.25, 0.25, 0.7426]], "relaxed_in": "r²SCAN", "starting_structure": "a guess, made by putting other elements into a known structure and scaling its cell"}, "ground_state": {"method": "r²SCAN", "program": "dft", "energy_above_hull_meV_per_atom": 0}, "notes_on_the_results": {"notes": ["By their coarse meshes of k-points, the list's energies can be several meV off.", "Spins are parallel out to 2.53 Å, and opposed in all of the Mn1–Mn2 pairs at 2.76 Å and in all of the Mn2–Mn2 pairs at 3.09 Å. The spins form alternating (001) layers, 1.8 to 2.1 Å apart.", "This is the lowest state found from 19 collinear starts. The list's distances and energies, per Mn, are from rougher runs with fewer k-points, on the structure relaxed from parallel spins. With the two compared states relaxed and with the full k-points, this state lies 91 meV per Mn below parallel spins. The list leaves out further states, from −22 up."]}}